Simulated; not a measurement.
{"material": "Pm-3n Mo₃Ga(110) on Pnma SrY₂O₄(001)", "family": "metals on semiconductors and insulators", "design": {"substrate": "SrY2O4", "film": "Mo3Ga", "fit": 1}, "method": "One abrupt interface between two stoichiometric slabs in vacuum, at 0 K, with the film strained to the substrate. Indices are on the axes of each space group's standard setting. Each crystal was relaxed beforehand in r²SCAN+rVV10 in VASP. The learned potential PET-MAD ranked its faces and endings, and with D3 chose the arrangement, and but for magnetic metals and some other magnets set the film's thinning and inner displacements and each slab's far face, which DFT holds as they are. r²SCAN+rVV10 in our DFT code (PAW, 480 eV, dipole correction) relaxed up to 6 Å on each side of the interface, and the same atoms of each slab alone, for up to three pairs of endings. The values are those of the pair with the highest work of separation less the cost of its two cuts, which is the potential's less what the bare slabs gain in DFT. Band edges are those of the unstrained bulk crystals in HSE06, plus any spin–orbit shift from r²SCAN in VASP, lined up by the atoms' potentials in each slab's middle, and followed to the interface along any field there.", "check_against_measurements": {"summary": "The barriers were compared with published measurements on 249 pairs, whatever face was measured and with a pair's two barriers related by its measured gap, and were 0.45 eV off for electrons and 0.53 for holes (root mean square), with the largest misses on wide gaps. Their differences between two substrates under one metal beat predicting none, though for electrons only narrowly without the gaps of over 5 eV, but those between two metals on one substrate didn't: they were 0.44 eV off against 0.38, though 70% of those measured at 0.2 eV or more had the right sign. The works were compared with those of 62 pairs, mostly from liquid drops on ceramics or glass and then raised by 28% (the median by which the solid metals' calculated surface energies exceed their liquids' measured surface tensions), and were 0.76 J/m² too high on average, most of all on nitrides, SiC and diamond, and their differences were worse than predicting none (1.04 against 0.54 J/m²). The dipole is unchecked. Where two metals' barriers were calculated to differ by 0.65 eV or more, the measured difference was typically a third of that, so a ranking of metals is the calculation's, and may not hold in real contacts. The 25 electron barriers that were calculated at 0.6 eV or less, with 1.5 eV or more for holes, were 0.5 eV too low on average. About a fifth of the library was added after this comparison: most of its magnets, ordered alloys and semimetals, every crystal of over 24 atoms, and those with Pr, Nd or a noble gas. Eleven electron barriers with those metals, seven of them Cr's, were then 0.77 eV off, or 0.43 without Cr on BN, which was 2.2 eV too low. Three more were stopped unfinished.", "properties": {"electron barrier": {"bar": "missed, with an error in a change of substrate of 0.63 eV, against a bar of 0.40 and 1.31 for predicting no change", "least_change_taken_as_resolved": "0.65 eV"}, "hole barrier": {"bar": "missed, with an error in a change of substrate of 0.80 eV, against a bar of 0.40 and 1.71 for predicting no change", "least_change_taken_as_resolved": "0.8 eV"}}, "failed": {"a barrier's change between two metals on one substrate": "an error of 0.44 eV, against a bar of 0.40 and 0.38 for predicting no change", "work of separation": "an error in a change of 1.04 J/m², against a bar of 0.45 and 0.54 for predicting no change"}}, "known_limit": "Against measurements of liquid metals on crystals with a gap, this method's works of separation did worse than predicting no change. They are those of ideal, clean faces, and can be many times the measured ones, above all on diamond, SiC and nitrides.", "warnings": ["Only those faces of SrY₂O₄ that have small cells were tried, so it may have one of lower energy.", "Nothing tests how far the two crystals would react in time, or whether this interface could be grown. Other faces, endings or oxygen contents can give very different values."], "caution": "Some of these results are doubtful; see the notes after them.", "substrate": {"formula": "SrY2O4", "space_group": "Pnma", "lattice_lengths_A": [10.03, 3.404, 11.889], "face": "(001)", "cells_in_the_ending": 1, "outer_planes_before_relaxing": "O, O at 0.5 Å, Sr at 0.8 Å, Y₂ at 1.3 Å", "on_the_relaxed_bare_face": "each element's outermost atom lies at a depth of 0.0 Å for O, 0.8 Å for Sr and 0.9 Å for Y", "hse06_gap_eV": 5.3, "r2scan_rvv10_gap_without_spin_orbit_coupling_eV": 4.25, "spin_orbit_coupling_included": true, "bare_ionisation_energy_eV": 6.36, "bare_electron_affinity_eV": 1.06}, "film": {"formula": "Mo3Ga", "space_group": "Pm-3n", "lattice_lengths_A": [4.935, 4.935, 4.935], "face": "(110)", "cells_in_the_ending": 1, "outer_planes_before_relaxing": "Mo₂, Mo₂ at 0.9 Å, Mo₂ at 1.7 Å, Ga₂ at 2.6 Å", "on_the_relaxed_bare_face": "each element's outermost atom lies at a depth of 0.0 Å for Mo and 2.6 Å for Ga", "note": "The lattice lengths are the unstrained crystal's, and the bare levels the strained film's.", "bare_work_function_eV": 3.9}, "fit": "2 cells of Mo₃Ga(110) on 2 of SrY₂O₄(001), with [1-10] along [010], in 68.3 Å² and 176 atoms; the film is strained by +1.6% and −2.5% in the plane and +0.9% along its normal", "values": {"electron_barrier_eV": 0.9, "hole_barrier_eV": 4.4, "work_of_separation_J_per_m2": 1.75, "shortest_distance_across_A": 1.97, "interface_dipole_eV": 1.93}, "standard_errors": {}, "definitions": {"electron_barrier_eV": "The substrate's conduction edge less the Fermi level.", "hole_barrier_eV": "The Fermi level less the substrate's valence edge.", "work_of_separation_J_per_m2": "The energy to part the interface into two relaxed slabs, with the film still strained.", "shortest_distance_across_A": "The shortest distance between an atom of the substrate and one of the film.", "interface_dipole_eV": "How far joining raises the film's levels against the substrate's, from where a common vacuum level puts them."}, "search": ["the learned potential PET-MAD, with D3's dispersion, relaxed 30 placings of 3 pairs of endings, and has a work of separation of 2.01 J/m² for this one", "SrY₂O₄ ends, before relaxing and in one cell of its face, in O, O at 0.5 Å, Sr at 0.8 Å, Y₂ at 1.3 Å", "Mo₃Ga ends, before relaxing and in one cell of its face, in Mo₂, Mo₂ at 0.9 Å, Mo₂ at 1.7 Å, Ga₂ at 2.6 Å"], "other_endings": ["in the same DFT with Mo₃Ga ending in Ga, Mo₂ at 0.9 Å, Mo₂ at 1.7 Å, Mo₂ at 2.6 Å (the cut goes through a plane of Ga₂, and leaves it partly filled, with Ga), which ranks 0.42 J/m² behind: electron barrier 1.73 eV, hole barrier 3.57 eV, dipole +1.90 eV and work of separation 1.39 J/m², with a bare work function of 4.69 eV for Mo₃Ga and Ga–O nearest across (its joined cell's furthest atom, of O, moved 0.72 Å)", "in the same DFT with Mo₃Ga ending in Ga₂, Mo₂ at 0.9 Å, Mo₂ at 1.7 Å, Mo₂ at 2.6 Å, which ranks 0.62 J/m² behind: electron barrier 1.84 eV, hole barrier 3.46 eV, dipole +1.71 eV and work of separation 1.20 J/m², with a bare work function of 4.62 eV for Mo₃Ga and Ga–O nearest across (its joined cell's furthest atom, of O, moved 0.57 Å)"], "bonding": "shortest distance across 1.97 Å (Mo–O, the film's atom first); contacts within 1.17 times their covalent radii and 0.7 Å of both atoms' shortest: Mo–O 7.3 per nm² at 1.97–2.52 Å, Mo–Sr 1.5 per nm² at 3.21 Å, Mo–Y 2.9 per nm² at 3.41–3.78 Å", "structure": {"cell_A": [[6.808, 0.0, 0.0], [0.0, 10.03, 0.0], [0.0, 0.0, 50.4]], "symbols": "O O Sr Y Y O O O O Y Y Sr O O O O Sr Y Y O O O O Y Y Sr O O O O Sr Y Y O O O O Y Y Sr O O O O Sr Y Y O O O O Y Y Sr O O O O Sr Y Y O O O O Y Y Sr O O O O Sr Y Y O O O O Y Y Sr O O O O Sr Y Y O O O O Y Y Sr O O O O Sr Y Y O O O O Y Y Sr O O Ga Ga Mo Mo Mo Mo Mo Mo Ga Ga Mo Mo Mo Mo Mo Mo Ga Ga Mo Mo Mo Mo Mo Mo Ga Ga Mo Mo Mo Mo Mo Mo Ga Ga Mo Mo Mo Mo Mo Mo Ga Ga Mo Mo Mo Mo Mo Mo Ga Ga Mo Mo Mo Mo Mo Mo Ga Ga Mo Mo Mo Mo Mo Mo", "substrate_atoms": 112, "positions_from_the_learned_potential_A": [[0.85, 9.71, 6.65], [2.55, 2.81, 7.24], [0.85, 7.52, 7.41], [0.85, 3.99, 7.79], [2.55, 0.62, 7.58], [2.55, 5.67, 7.89], [2.55, 8.54, 8.91], [0.85, 1.19, 9.28], [0.85, 4.26, 9.94], [0.85, 9.24, 10.35], [2.55, 5.8, 10.34], [2.55, 2.4, 10.73], [0.85, 7.08, 11.14], [2.55, 9.88, 11.58], [2.55, 4.87, 12.38], [0.85, 2.12, 12.86], [2.55, 7.5, 13.17], [2.55, 0.78, 13.62], [0.85, 4.24, 13.64], [0.85, 9.28, 14.03], [0.85, 6.28, 14.72], [2.55, 3.75, 15.18], [2.55, 0.75, 15.87], [2.55, 5.79, 16.27], [0.85, 9.25, 16.28], [0.85, 2.53, 16.73], [2.55, 7.91, 17.04], [0.85, 5.16, 17.52], [0.85, 0.15, 18.32], [2.55, 2.89, 18.81], [0.85, 7.55, 19.11], [0.85, 4.24, 19.57], [2.55, 0.77, 19.58], [2.55, 5.77, 19.97], [2.55, 8.76, 20.66], [0.85, 1.27, 21.13], [0.85, 4.26, 21.82], [0.85, 9.26, 22.21], [2.55, 5.79, 22.22], [2.55, 2.48, 22.68], [0.85, 7.14, 22.98], [2.55, 9.88, 23.47], [2.55, 4.86, 24.25], [0.86, 2.06, 24.71], [2.55, 7.47, 25.06], [2.54, 0.74, 25.54], [0.87, 4.18, 25.46], [0.77, 9.32, 26.08], [0.88, 6.2, 26.58], [2.51, 3.72, 27.02], [2.6, 0.68, 27.8], [2.51, 5.8, 28.19], [0.95, 9.24, 28.47], [0.88, 2.67, 28.66], [2.73, 7.94, 28.81], [0.73, 5.12, 29.39], [4.26, 9.71, 6.65], [5.96, 2.81, 7.24], [4.25, 7.52, 7.41], [4.26, 3.99, 7.79], [5.96, 0.62, 7.58], [5.95, 5.67, 7.89], [5.96, 8.54, 8.91], [4.25, 1.19, 9.28], [4.25, 4.26, 9.94], [4.26, 9.24, 10.35], [5.96, 5.8, 10.34], [5.96, 2.4, 10.73], [4.25, 7.08, 11.14], [5.96, 9.88, 11.58], [5.96, 4.87, 12.38], [4.25, 2.12, 12.86], [5.96, 7.5, 13.17], [5.96, 0.78, 13.62], [4.25, 4.24, 13.64], [4.25, 9.28, 14.03], [4.25, 6.28, 14.72], [5.96, 3.75, 15.18], [5.96, 0.75, 15.87], [5.96, 5.79, 16.27], [4.25, 9.25, 16.28], [4.25, 2.53, 16.73], [5.96, 7.91, 17.04], [4.25, 5.16, 17.52], [4.25, 0.15, 18.32], [5.96, 2.89, 18.81], [4.25, 7.55, 19.11], [4.25, 4.24, 19.57], [5.96, 0.77, 19.58], [5.96, 5.77, 19.97], [5.96, 8.76, 20.66], [4.25, 1.27, 21.13], [4.25, 4.26, 21.82], [4.25, 9.26, 22.21], [5.96, 5.79, 22.22], [5.96, 2.48, 22.68], [4.25, 7.14, 22.98], [5.96, 9.88, 23.47], [5.94, 4.88, 24.29], [4.24, 2.08, 24.79], [5.98, 7.48, 25.05], [5.99, 0.77, 25.44], [4.23, 4.21, 25.47], [4.33, 9.3, 25.91], [4.22, 6.27, 26.58], [5.97, 3.57, 26.97], [5.96, 0.7, 28.46], [5.94, 5.65, 27.97], [4.4, 9.12, 28.09], [4.18, 2.44, 28.43], [6.04, 7.74, 28.71], [4.24, 4.78, 29.11], [2.96, 6.39, 43.75], [6.39, 8.89, 43.74], [2.24, 8.9, 42.97], [0.3, 6.39, 42.97], [4.67, 7.65, 42.03], [4.67, 0.12, 42.03], [0.48, 8.9, 41.24], [2.06, 6.39, 41.24], [6.38, 6.39, 40.33], [2.97, 8.9, 40.33], [5.53, 8.9, 39.48], [3.82, 6.39, 39.48], [1.27, 7.64, 38.61], [1.27, 0.12, 38.61], [3.82, 8.9, 37.73], [5.53, 6.39, 37.73], [2.97, 6.39, 36.85], [6.38, 8.9, 36.85], [2.1, 8.89, 35.98], [0.42, 6.39, 35.97], [4.68, 7.64, 35.11], [4.67, 0.12, 35.13], [0.38, 8.89, 34.24], [2.13, 6.39, 34.24], [6.33, 6.32, 33.35], [3.01, 8.95, 33.43], [5.41, 8.94, 32.32], [3.86, 6.37, 32.35], [1.24, 7.63, 31.91], [1.29, 0.17, 31.72], [3.22, 8.57, 30.8], [5.82, 7.06, 30.75], [2.96, 1.38, 43.75], [6.39, 3.88, 43.74], [2.24, 3.89, 42.97], [0.3, 1.37, 42.97], [4.67, 2.63, 42.03], [4.67, 5.14, 42.03], [0.48, 3.88, 41.24], [2.06, 1.38, 41.24], [6.38, 1.38, 40.33], [2.97, 3.88, 40.33], [5.53, 3.89, 39.48], [3.82, 1.38, 39.48], [1.27, 2.63, 38.61], [1.27, 5.14, 38.61], [3.82, 3.89, 37.73], [5.53, 1.38, 37.73], [2.97, 1.38, 36.85], [6.38, 3.88, 36.85], [2.11, 3.88, 35.98], [0.44, 1.38, 35.98], [4.68, 2.63, 35.11], [4.68, 5.14, 35.11], [0.39, 3.87, 34.23], [2.17, 1.4, 34.22], [6.34, 1.34, 33.41], [2.99, 3.93, 33.44], [5.51, 3.78, 32.39], [3.85, 1.46, 32.31], [1.31, 2.64, 31.83], [1.24, 5.04, 31.39], [3.64, 4.28, 30.91], [5.88, 0.94, 30.77]], "relaxed_positions_A": [[0.85, 9.71, 6.65], [2.55, 2.81, 7.24], [0.85, 7.52, 7.41], [0.85, 3.99, 7.79], [2.55, 0.62, 7.58], [2.55, 5.67, 7.89], [2.55, 8.54, 8.91], [0.85, 1.19, 9.28], [0.85, 4.26, 9.94], [0.85, 9.24, 10.35], [2.55, 5.8, 10.34], [2.55, 2.4, 10.73], [0.85, 7.08, 11.14], [2.55, 9.88, 11.58], [2.55, 4.87, 12.38], [0.85, 2.12, 12.86], [2.55, 7.5, 13.17], [2.55, 0.78, 13.62], [0.85, 4.24, 13.64], [0.85, 9.28, 14.03], [0.85, 6.28, 14.72], [2.55, 3.75, 15.18], [2.55, 0.75, 15.87], [2.55, 5.79, 16.27], [0.85, 9.25, 16.28], [0.85, 2.53, 16.73], [2.55, 7.91, 17.04], [0.85, 5.16, 17.52], [0.85, 0.15, 18.32], [2.55, 2.89, 18.81], [0.85, 7.55, 19.11], [0.85, 4.24, 19.57], [2.55, 0.77, 19.58], [2.55, 5.77, 19.97], [2.55, 8.76, 20.66], [0.85, 1.27, 21.13], [0.85, 4.26, 21.82], [0.85, 9.26, 22.21], [2.55, 5.79, 22.22], [2.55, 2.48, 22.68], [0.85, 7.14, 22.98], [2.55, 9.88, 23.47], [2.55, 4.83, 24.22], [0.86, 2.07, 24.7], [2.54, 7.48, 25.08], [2.54, 0.75, 25.53], [0.85, 4.2, 25.46], [0.79, 9.3, 26.05], [0.86, 6.2, 26.55], [2.5, 3.73, 27.0], [2.59, 0.69, 27.75], [2.49, 5.81, 28.2], [0.95, 9.26, 28.45], [0.85, 2.67, 28.62], [2.73, 7.97, 28.78], [0.72, 5.1, 29.34], [4.26, 9.71, 6.65], [5.96, 2.81, 7.24], [4.25, 7.52, 7.41], [4.26, 3.99, 7.79], [5.96, 0.62, 7.58], [5.95, 5.67, 7.89], [5.96, 8.54, 8.91], [4.25, 1.19, 9.28], [4.25, 4.26, 9.94], [4.26, 9.24, 10.35], [5.96, 5.8, 10.34], [5.96, 2.4, 10.73], [4.25, 7.08, 11.14], [5.96, 9.88, 11.58], [5.96, 4.87, 12.38], [4.25, 2.12, 12.86], [5.96, 7.5, 13.17], [5.96, 0.78, 13.62], [4.25, 4.24, 13.64], [4.25, 9.28, 14.03], [4.25, 6.28, 14.72], [5.96, 3.75, 15.18], [5.96, 0.75, 15.87], [5.96, 5.79, 16.27], [4.25, 9.25, 16.28], [4.25, 2.53, 16.73], [5.96, 7.91, 17.04], [4.25, 5.16, 17.52], [4.25, 0.15, 18.32], [5.96, 2.89, 18.81], [4.25, 7.55, 19.11], [4.25, 4.24, 19.57], [5.96, 0.77, 19.58], [5.96, 5.77, 19.97], [5.96, 8.76, 20.66], [4.25, 1.27, 21.13], [4.25, 4.26, 21.82], [4.25, 9.26, 22.21], [5.96, 5.79, 22.22], [5.96, 2.48, 22.68], [4.25, 7.14, 22.98], [5.96, 9.88, 23.47], [5.94, 4.85, 24.25], [4.25, 2.09, 24.76], [5.98, 7.49, 25.06], [5.99, 0.78, 25.5], [4.22, 4.22, 25.48], [4.32, 9.3, 25.88], [4.22, 6.28, 26.55], [5.96, 3.6, 26.95], [5.97, 0.72, 28.23], [5.92, 5.66, 28.0], [4.41, 9.12, 28.05], [4.16, 2.41, 28.46], [6.04, 7.76, 28.66], [4.22, 4.75, 29.08], [2.97, 6.39, 43.77], [6.41, 8.89, 43.77], [2.25, 8.9, 42.99], [0.32, 6.39, 42.99], [4.69, 7.65, 42.05], [4.69, 0.12, 42.05], [0.5, 8.9, 41.27], [2.07, 6.39, 41.27], [6.39, 6.39, 40.36], [2.99, 8.9, 40.36], [5.54, 8.9, 39.51], [3.83, 6.39, 39.51], [1.28, 7.65, 38.63], [1.28, 0.12, 38.63], [3.83, 8.9, 37.76], [5.54, 6.39, 37.75], [2.99, 6.39, 36.87], [6.39, 8.9, 36.87], [2.13, 8.89, 36.0], [0.42, 6.39, 35.98], [4.69, 7.65, 35.13], [4.68, 0.13, 35.14], [0.4, 8.88, 34.26], [2.15, 6.39, 34.25], [6.35, 6.32, 33.35], [3.01, 8.95, 33.45], [5.42, 8.93, 32.37], [3.87, 6.4, 32.39], [1.24, 7.66, 31.86], [1.32, 0.16, 31.71], [3.26, 8.61, 30.79], [5.89, 7.14, 30.75], [2.97, 1.38, 43.77], [6.41, 3.88, 43.77], [2.25, 3.89, 42.99], [0.32, 1.37, 42.99], [4.69, 2.63, 42.05], [4.69, 5.14, 42.05], [0.5, 3.88, 41.27], [2.07, 1.38, 41.27], [6.39, 1.38, 40.36], [2.99, 3.89, 40.36], [5.54, 3.89, 39.51], [3.83, 1.38, 39.51], [1.28, 2.63, 38.63], [1.28, 5.14, 38.63], [3.83, 3.89, 37.76], [5.54, 1.38, 37.75], [2.99, 1.38, 36.87], [6.39, 3.88, 36.87], [2.13, 3.89, 36.0], [0.43, 1.37, 35.99], [4.7, 2.64, 35.13], [4.7, 5.15, 35.14], [0.4, 3.87, 34.24], [2.18, 1.4, 34.23], [6.34, 1.34, 33.4], [3.0, 3.91, 33.45], [5.52, 3.81, 32.4], [3.85, 1.43, 32.28], [1.31, 2.64, 31.8], [1.25, 5.02, 31.38], [3.64, 4.31, 30.91], [5.86, 0.86, 30.75]], "largest_force_eV_per_A": 0.032}, "notes_on_the_results": {"warnings": ["The slab of SrY₂O₄ carries a field, by which its levels are put 0.13 eV lower at the interface than in its middle. The values are less sure for that."]}, "run_times": ["structure search with the learned potential PET-MAD and D3 (176 atoms): 398 s on 16 vCPUs (AMD EPYC).", "r²SCAN+rVV10 potentials and edges of a bulk crystal in our DFT code (28 atoms): 9 s on 16 vCPUs (AMD EPYC).", "HSE06 band edges of a bulk crystal in our DFT code (28 atoms): 7 s on 60 vCPUs (AMD EPYC).", "r²SCAN+rVV10 relaxation of a slab in our DFT code, 7 runs (64 to 176 atoms): 109 to 1,490 s each on 16 vCPUs (AMD EPYC, Intel Xeon).", "r²SCAN+rVV10 single point of a slab in our DFT code, 3 runs (176 atoms): 393 to 461 s each on 60 vCPUs (Intel Xeon).", "r²SCAN+rVV10 single point of a slab in our DFT code, 4 runs (64 to 112 atoms): 73 to 214 s each on 16 vCPUs (AMD EPYC)."]}